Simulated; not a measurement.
{"subject": "Diffusion of the Si interstitial along the Σ11 (113)[1-10] symmetric tilt boundary of NiSi2 (fluorite)", "series": ["Interstitials diffusing along the Σ11 (113)[1-10] symmetric tilt boundary of NiSi2 (fluorite), in which the moving element changes", "Diffusion of the Si interstitial along grain boundaries of NiSi2 (fluorite), in which the boundary changes"], "method": "Plane-wave PAW r²SCAN, at a cutoff of 480 eV, with no spin–orbit coupling, zero-point energy, tunnelling or entropy. The periodic cell has 126 sites and one defect, 8.5 Å from its images. Its size is fixed, as are the atoms at its second boundary, 11.7 Å away. The perfect crystal's cell has 96 sites, and meshes that are about as dense. A learned potential proposed the defect's forms and the hops between them, some of several atoms at once, within about 4.5 Å of the boundary. An optimiser of ours then relaxed on r²SCAN's forces the forms that might be lowest, and the forms and saddles of the lowest routes, aiming at 0.03 eV/Å, on 5 k-points and with a Gaussian smearing of 0.25 eV. Those runs had no spin. Each relaxed hop was traced from end to end, in steps that move no atom by more than about 1 Å, so a short one may have no points but its ends and its top. No frequencies were calculated. Each energy is a single point on 35 k-points, with a search for lower electronic states, extrapolated from a smearing of 0.15 eV. There the program solves a few k-points and interpolates to the rest, and the search's trials take a coarser mesh. The other methods are such single points on r²SCAN's deciding structures, on 35 k-points, scaled to their own volume of NiSi2: PBEsol (360 eV, lengths × 1.0007) and RPBE (360 eV, lengths × 1.0174). Lengths, charges and moments are r²SCAN's. A route is a chain of hops that carries the defect on without end, at least partly along the named direction, and its migration barrier is its highest point over that defect's lowest form. Forms with Si on the other element's site, beside an extra atom of that, were sought too, and a barrier counts from one if it's lowest. Hops to them weren't sought systematically, though any that turned up count, and that atom wasn't followed away. The clean boundary has the crystal's composition, and a strongly bound defect may mean that a real one doesn't. Each migration barrier counts from the lowest state in its own cell, so where the boundary binds the mover it can have a higher one than the crystal and still carry more.", "known_errors": "In random cases without a gap, a second search, twice as hard and on another potential, changed the easiest direction's value by 0.03 eV on average (2% of the mean value), and by over 0.1 eV in 4 of 32, and the other direction's by 0.02 eV on average (1% of the mean value), and by over 0.1 eV in 3 of 32. In tests, mostly of metals' grain boundaries, a new search in a cell of about twice the area changed the easiest direction's value by 0.15 eV on average (8% of the mean value), and by over 0.1 eV in 7 of 12, and the other direction's by 0.13 eV on average (6% of the mean value), and by over 0.1 eV in 3 of 11. One ordered boundary or interface at 0 K isn't a real one, which is more disordered and has many routes. ", "lab_check": "Too few measurements could be compared to pass or fail our migration barriers in conducting compounds. The mean error of r²SCAN was 1.56 eV for 3 loosely measured activation energies of guests in films of TiN (205% of their size, with all of ours too high). Such measurements disagree widely, and a film may have open gaps between its grains.", "clean_boundary": {"method": "r²SCAN", "crystal": "fluorite", "sigma": 11, "disorientation_deg": 50.48, "energy_J_m2": 0.734, "excess_volume_A": 0.31, "work_of_separation_J_m2": 2.15, "roomiest_hole_radius_A": 2.31, "roomiest_hole_radius_in_the_bulk_A": 2.33, "repeat_in_coincidence_cells": 1, "found_by": "A search of 2,707 trials on interatomic potentials, ranked by the learned PET-MAD, varied the grains' slide, the boundary's number of atoms and its repeat, at the crystal's composition. r²SCAN relaxed the lowest candidates, and this is the lowest of those that ended soundly, or the simplest that ties with it.", "parted_faces": "That work of separation is to the faces that its cut leaves. "}, "doubts": ["Some of these results are doubtful; see the notes after them."], "in_the_perfect_crystal": [{"defect": "the Si interstitial", "searched": {"PET-MAD": {"starts": 88, "forms": 2, "paths": 111}, "r²SCAN": {"forms": 4, "paths": 1, "further_tops_looked_at": 5}}, "forms": [{"form": "A", "antisites": ["Si on Ni"], "atoms_between_sites": ["Ni"], "Si_atom_farthest_off_a_site": {"neighbours_A": {"Si": [2.44, 2.44, 2.44, 2.44, 2.44, 2.44, 2.44, 2.44]}, "next_atom_beyond_those_A": 3.85, "Voronoi_volume_A3": 12.6, "from_the_nearest_Si_site_A": 2.33, "Bader_charge_e": 0.23}, "host_atoms_well_off_their_sites": 2, "over_the_lowest_form_eV": {"r²SCAN": 0.0}}, {"form": "B", "antisites": ["Si on Ni"], "atoms_between_sites": ["Ni"], "Si_atom_farthest_off_a_site": {"neighbours_A": {"Si": [2.41, 2.41, 2.41, 2.41, 2.44, 2.44, 2.45, 2.45]}, "next_atom_beyond_those_A": 3.2, "Voronoi_volume_A3": 12.3, "from_the_nearest_Si_site_A": 2.24, "Bader_charge_e": 0.25}, "host_atoms_well_off_their_sites": 2, "over_the_lowest_form_eV": {"r²SCAN": 0.02}}, {"form": "C", "antisites": ["Si on Ni"], "atoms_between_sites": ["Ni"], "Si_atom_farthest_off_a_site": {"neighbours_A": {"Ni": [2.08], "Si": [2.34, 2.34, 2.34, 2.34]}, "next_atom_beyond_those_A": 2.89, "Voronoi_volume_A3": 13.5, "from_the_nearest_Si_site_A": 2.09, "Bader_charge_e": 0.89}, "host_atoms_well_off_their_sites": 2, "over_the_lowest_form_eV": {"r²SCAN": 0.29}}, {"form": "D", "atoms_between_sites": ["Si"], "Si_atom_farthest_off_a_site": {"neighbours_A": {"Si": [2.24, 2.41, 2.42, 2.42, 2.58, 2.58, 2.59, 2.7], "Ni": [2.46, 2.46, 2.46]}, "next_atom_beyond_those_A": 3.11, "Voronoi_volume_A3": 11.0, "from_the_nearest_Si_site_A": 1.86, "Bader_charge_e": 0.27}, "host_atoms_well_off_their_sites": 1, "over_the_lowest_form_eV": {"r²SCAN": 0.61}}], "main_hops": [{"hop": 1, "between_forms": ["D", "D"], "atoms_that_move_A": [["Si", 2.73], ["Si", 2.58]], "Si_at_the_top": {"neighbours_A": {"Si": [2.21, 2.32, 2.32, 2.48], "Ni": [2.27, 2.43, 2.43]}, "next_atom_beyond_those_A": 2.85, "Voronoi_volume_A3": 12.5}, "top_over_its_two_ends_eV": {"r²SCAN": [0.53, 0.53]}, "top_over_the_lowest_form_eV": {"r²SCAN": 1.14}}], "lowest_route_in_any_direction": {"hops_in_a_repeat": 1, "repeat_A": 3.8, "highest_hop": 1, "migration_barrier_eV": {"r²SCAN": 1.14, "PBEsol": 0.95, "RPBE": 0.88}}}], "at_the_boundary": [{"defect": "the Si interstitial", "searched": {"PET-MAD": {"starts": 213, "forms": 35, "paths": 1063}, "r²SCAN": {"forms": 12, "paths": 10, "further_tops_looked_at": 32}}, "forms": [{"form": "A", "atoms_between_sites": ["Si", "Si", "Si", "Si", "Si", "Si"], "Si_atom_farthest_off_a_site": {"height_A": 0.06, "neighbours_A": {"Ni": [2.3, 2.38, 2.46], "Si": [2.41, 2.48, 2.51, 2.52, 2.61]}, "next_atom_beyond_those_A": 3.28, "Voronoi_volume_A3": 13.9, "from_the_nearest_Si_site_A": 1.36}, "host_atoms_well_off_their_sites": 6, "over_the_lowest_form_eV": {"r²SCAN": 0.0}}, {"form": "B", "atoms_between_sites": ["Si", "Si", "Si", "Si"], "Si_atom_farthest_off_a_site": {"height_A": 0.06, "neighbours_A": {"Ni": [2.31, 2.41, 2.55], "Si": [2.41, 2.42, 2.54, 2.54]}, "next_atom_beyond_those_A": 3.24, "Voronoi_volume_A3": 15.1, "from_the_nearest_Si_site_A": 1.27}, "host_atoms_well_off_their_sites": 4, "over_the_lowest_form_eV": {"r²SCAN": 0.01}}, {"form": "C", "atoms_between_sites": ["Si", "Si", "Si", "Si", "Si"], "Si_atom_farthest_off_a_site": {"height_A": 1.18, "neighbours_A": {"Si": [2.2, 2.47, 2.5], "Ni": [2.22, 2.26, 2.41]}, "next_atom_beyond_those_A": 3.25, "Voronoi_volume_A3": 15.1, "from_the_nearest_Si_site_A": 1.39}, "host_atoms_well_off_their_sites": 5, "over_the_lowest_form_eV": {"r²SCAN": 0.66}}, {"form": "D", "atoms_between_sites": ["Si", "Si", "Si", "Si", "Si", "Si"], "Si_atom_farthest_off_a_site": {"height_A": 0.07, "neighbours_A": {"Ni": [2.32, 2.45, 2.48], "Si": [2.43, 2.46, 2.54, 2.54]}, "next_atom_beyond_those_A": 3.27, "Voronoi_volume_A3": 15.3, "from_the_nearest_Si_site_A": 1.29}, "host_atoms_well_off_their_sites": 6, "over_the_lowest_form_eV": {"r²SCAN": 0.68}}, {"form": "E", "atoms_between_sites": ["Si", "Si"], "Si_atom_farthest_off_a_site": {"height_A": 1.11, "neighbours_A": {"Ni": [2.17, 2.24, 2.42], "Si": [2.21, 2.45, 2.55, 2.57, 2.62]}, "next_atom_beyond_those_A": 3.01, "Voronoi_volume_A3": 12.9, "from_the_nearest_Si_site_A": 1.24}, "host_atoms_well_off_their_sites": 2, "over_the_lowest_form_eV": {"r²SCAN": 0.72}}, {"form": "F", "atoms_between_sites": ["Si", "Si", "Si"], "Si_atom_farthest_off_a_site": {"height_A": 1.14, "neighbours_A": {"Ni": [2.21, 2.25, 2.4], "Si": [2.25, 2.49, 2.49, 2.5, 2.64, 2.66]}, "next_atom_beyond_those_A": 3.31, "Voronoi_volume_A3": 12.4, "from_the_nearest_Si_site_A": 1.32}, "host_atoms_well_off_their_sites": 3, "over_the_lowest_form_eV": {"r²SCAN": 0.79}}, {"form": "G", "atoms_between_sites": ["Si", "Si", "Si", "Si", "Si", "Si", "Si"], "Si_atom_farthest_off_a_site": {"height_A": 1.24, "neighbours_A": {"Ni": [2.22, 2.37, 2.37], "Si": [2.28, 2.5, 2.58, 2.72]}, "next_atom_beyond_those_A": 2.88, "Voronoi_volume_A3": 14.5, "from_the_nearest_Si_site_A": 1.57}, "host_atoms_well_off_their_sites": 7, "over_the_lowest_form_eV": {"r²SCAN": 0.85}}, {"form": "H", "atoms_between_sites": ["Si", "Si", "Si", "Si", "Si", "Si"], "Si_atom_farthest_off_a_site": {"height_A": 1.21, "neighbours_A": {"Ni": [2.21, 2.33, 2.34], "Si": [2.23, 2.46, 2.55, 2.79]}, "next_atom_beyond_those_A": 3.21, "Voronoi_volume_A3": 15.0, "from_the_nearest_Si_site_A": 1.45}, "host_atoms_well_off_their_sites": 6, "over_the_lowest_form_eV": {"r²SCAN": 1.03}}, {"form": "I", "atoms_between_sites": ["Si", "Si", "Si", "Si", "Si", "Si"], "Si_atom_farthest_off_a_site": {"height_A": 1.22, "neighbours_A": {"Ni": [2.22, 2.29, 2.37], "Si": [2.23, 2.47, 2.56, 2.74]}, "next_atom_beyond_those_A": 3.2, "Voronoi_volume_A3": 14.9, "from_the_nearest_Si_site_A": 1.45}, "host_atoms_well_off_their_sites": 6, "over_the_lowest_form_eV": {"r²SCAN": 1.19}}, {"form": "J", "atoms_between_sites": ["Si", "Si", "Si", "Si", "Si", "Si", "Si"], "Si_atom_farthest_off_a_site": {"height_A": 1.02, "neighbours_A": {"Si": [2.31, 2.38, 2.43, 2.51], "Ni": [2.34, 2.38]}, "next_atom_beyond_those_A": 2.77, "Voronoi_volume_A3": 14.0, "from_the_nearest_Si_site_A": 1.72}, "host_atoms_well_off_their_sites": 7, "over_the_lowest_form_eV": {"r²SCAN": 1.57}}, {"form": "K", "atoms_between_sites": ["Si", "Si", "Si", "Si", "Si", "Si"], "Si_atom_farthest_off_a_site": {"height_A": 1.06, "neighbours_A": {"Si": [2.3, 2.4, 2.51, 2.53, 2.72, 2.89], "Ni": [2.37, 2.4, 2.63]}, "next_atom_beyond_those_A": 3.25, "Voronoi_volume_A3": 13.8, "from_the_nearest_Si_site_A": 1.7}, "host_atoms_well_off_their_sites": 6, "over_the_lowest_form_eV": {"r²SCAN": 1.62}}], "main_hops": [{"hop": 1, "between_forms": ["B", "A"], "atoms_that_move_A": [["Si", 1.48], ["Si", 1.1], ["Si", 1.09]], "Si_at_the_top": {"height_A": 0.03, "neighbours_A": {"Ni": [2.22, 2.31, 2.42], "Si": [2.5, 2.51, 2.51, 2.52]}, "next_atom_beyond_those_A": 3.48, "Voronoi_volume_A3": 15.2}, "top_over_its_two_ends_eV": {"r²SCAN": [0.72, 0.73]}, "top_over_the_lowest_form_eV": {"r²SCAN": 0.73}}, {"hop": 2, "between_forms": ["D", "A"], "atoms_that_move_A": [["Si", 2.3], ["Si", 1.42], ["Si", 1.11]], "Si_at_the_top": {"height_A": 0.92, "neighbours_A": {"Ni": [2.19, 2.24], "Si": [2.2, 2.44, 2.48]}, "next_atom_beyond_those_A": 2.91, "Voronoi_volume_A3": 16.0}, "top_over_its_two_ends_eV": {"r²SCAN": [0.52, 1.2]}, "top_over_the_lowest_form_eV": {"r²SCAN": 1.2}}, {"hop": 3, "between_forms": ["D", "B"], "atoms_that_move_A": [["Si", 2.3], ["Si", 1.41], ["Si", 1.11]], "Si_at_the_top": {"height_A": 0.92, "neighbours_A": {"Ni": [2.19, 2.24], "Si": [2.2, 2.44, 2.48]}, "next_atom_beyond_those_A": 2.91, "Voronoi_volume_A3": 16.0}, "top_over_its_two_ends_eV": {"r²SCAN": [0.52, 1.19]}, "top_over_the_lowest_form_eV": {"r²SCAN": 1.2}}, {"hop": 4, "between_forms": ["B", "H"], "atoms_that_move_A": [["Si", 2.16], ["Si", 1.12]], "Si_at_the_top": {"height_A": 1.48, "neighbours_A": {"Ni": [2.18, 2.21]}, "next_atom_beyond_those_A": 2.59, "Voronoi_volume_A3": 15.4}, "top_over_its_two_ends_eV": {"r²SCAN": [1.6, 0.58]}, "top_over_the_lowest_form_eV": {"r²SCAN": 1.61}}, {"hop": 5, "between_forms": ["J", "K"], "atoms_that_move_A": [["Si", 0.67]], "Si_at_the_top": {"height_A": 0.19, "neighbours_A": {"Ni": [2.31, 2.34, 2.47], "Si": [2.46, 2.57, 2.7, 2.71, 2.72]}, "next_atom_beyond_those_A": 3.07, "Voronoi_volume_A3": 14.5}, "top": "Its higher end, as no barrier was found between the two.", "top_over_its_two_ends_eV": {"r²SCAN": [0.05, 0.0]}, "top_over_the_lowest_form_eV": {"r²SCAN": 1.62}}, {"hop": 6, "between_forms": ["K", "C"], "atoms_that_move_A": [["Si", 1.28], ["Si", 1.16]], "Si_at_the_top": {"height_A": 0.95, "neighbours_A": {"Ni": [2.31, 2.51, 2.76, 2.87], "Si": [2.31, 2.39, 2.68, 2.71, 2.71, 2.87, 2.98]}, "next_atom_beyond_those_A": 3.4, "Voronoi_volume_A3": 14.2}, "top_over_its_two_ends_eV": {"r²SCAN": [0.1, 1.07]}, "top_over_the_lowest_form_eV": {"r²SCAN": 1.72}}, {"hop": 7, "between_forms": ["J", "I"], "atoms_that_move_A": [["Si", 2.04], ["Si", 1.17], ["Si", 0.94]], "Si_at_the_top": {"height_A": 0.23, "neighbours_A": {"Ni": [2.22, 2.44], "Si": [2.28, 2.31, 2.34]}, "next_atom_beyond_those_A": 2.94, "Voronoi_volume_A3": 15.0}, "top_over_its_two_ends_eV": {"r²SCAN": [0.29, 0.67]}, "top_over_the_lowest_form_eV": {"r²SCAN": 1.86}}], "lowest_route_along_[1-10]": {"hops_in_a_repeat": 3, "repeat_A": {"[1-10]": 3.81, "[33-2]": 0.0}, "highest_hop": 3, "migration_barrier_eV": {"r²SCAN": 1.2, "PBEsol": 1.32, "RPBE": 1.07}}, "lowest_route_along_[33-2]": {"hops_in_a_repeat": 6, "repeat_A": {"[1-10]": 1.9, "[33-2]": 6.32}, "highest_hop": 7, "migration_barrier_eV": {"r²SCAN": 1.86, "PBEsol": 1.68, "RPBE": 1.53}}}], "result": {"in the perfect crystal": {"migration_barrier_eV": {"r²SCAN": 1.14, "PBEsol": 0.95, "RPBE": 0.88}}, "along [1-10]": {"migration_barrier_eV": {"r²SCAN": 1.2, "PBEsol": 1.32, "RPBE": 1.07}}, "along [33-2]": {"migration_barrier_eV": {"r²SCAN": 1.86, "PBEsol": 1.68, "RPBE": 1.53}}, "segregation_energy_eV_negative_if_bound": {"r²SCAN": -3.46, "PBEsol": -3.06, "RPBE": -2.83}, "easiest_top_over_the_lowest_state_in_the_perfect_crystal_eV": {"r²SCAN": -2.26, "PBEsol": -1.74, "RPBE": -1.76}, "easiest_direction_less_the_perfect_crystal_eV": {"r²SCAN": 0.07, "PBEsol": 0.37, "RPBE": 0.19}, "agreement": "The methods agree on the sign. In r²SCAN, PBEsol and RPBE the migration barrier is higher along the boundary. They span 0.30 eV, or 81% of the largest.", "with_the_segregation_energy_counted": {"about": "That difference plus the segregation energy is the change in the activation energy of the flux that this defect carries, while it's dilute and in equilibrium with the perfect crystal. A strongly bound one soon fills its sites, and then gains less. Another defect may carry more.", "easiest_direction_less_the_perfect_crystal_eV": {"r²SCAN": -3.4, "PBEsol": -2.69, "RPBE": -2.64}, "agreement": "The methods agree on the sign. In r²SCAN, PBEsol and RPBE that flux has a lower activation energy along the boundary. They span 0.76 eV, or 22% of the largest."}, "log10_rates": {"about": "The common logarithm of (kT/h) exp(−E/kT), per second, with that migration barrier as E. The prefactor is assumed, and entropies and correlation are left out, so it may be off by a few powers of ten. It's for a defect that is already there.", "at_100_C": {"easiest direction": {"r²SCAN": -3.3, "PBEsol": -4.9, "RPBE": -1.6, "spread": 3.3}, "perfect crystal": {"r²SCAN": -2.5, "PBEsol": 0.1, "RPBE": 1.0, "spread": 3.5}}, "at_400_C": {"easiest direction": {"r²SCAN": 4.2, "PBEsol": 3.3, "RPBE": 5.1, "spread": 1.8}, "perfect crystal": {"r²SCAN": 4.6, "PBEsol": 6.0, "RPBE": 6.6, "spread": 2.0}}}}, "structures": {"of": "the Si interstitial, at the boundary, relaxed in r²SCAN", "cell_A": [[5.7128, -6.3158, 0.0], [5.7128, 6.3158, 0.0], [0.0, 0.0, 23.3645]], "boundary_at_z_A": 11.68, "symbols": "Ni Ni Ni Ni Ni Ni Ni Ni Ni Si Si Si Si Si Si Si Si Si Si Si Si Ni Ni Ni Ni Ni Ni Ni Ni Ni Ni Ni Ni Ni Ni Ni Ni Ni Ni Ni Ni Ni Ni Ni Ni Ni Ni Ni Ni Ni Ni Ni Ni Ni Si Si Si Si Si Si Si Si Si Si Si Si Si Si Si Si Si Si Si Si Si Si Si Si Si Si Si Si Si Si Si Si Si Si Si Si Si Si Si Si Si Si Si Si Si Si Si Si Si Si Si Si Si Si Si Si Si Si Si Si Si Si Si Si Si Si Si Si Si Si Si Si Si", "lowest_form_A": [[1.74, 0.5, 0.0], [1.96, 3.96, 1.94], [1.96, 3.96, 21.42], [5.55, 0.5, 0.0], [5.77, 3.96, 1.94], [5.77, 3.96, 21.42], [9.36, 0.5, 0.0], [9.58, 3.96, 1.94], [9.58, 3.96, 21.42], [1.29, 2.95, 0.0], [3.23, 4.45, 0.0], [5.58, 6.23, 1.33], [5.58, 6.23, 22.03], [5.1, 2.95, 0.0], [7.04, 4.45, 0.0], [9.38, 6.23, 1.33], [9.38, 6.23, 22.03], [8.91, 2.95, 0.0], [10.85, 4.45, 0.0], [13.19, 6.23, 1.33], [13.19, 6.23, 22.03], [3.8, 1.08, 3.34], [3.82, 4.59, 5.12], [1.9, 1.72, 6.52], [1.93, 5.25, 8.33], [3.85, 2.33, 9.7], [3.8, 5.93, 11.71], [3.8, 2.43, 13.69], [1.89, 5.31, 15.07], [1.9, 1.77, 16.85], [3.81, 4.63, 18.24], [3.8, 1.1, 20.03], [7.6, 1.08, 3.34], [7.61, 4.6, 5.13], [5.71, 1.7, 6.54], [5.7, 5.21, 8.33], [7.57, 2.31, 9.81], [7.55, 5.89, 11.7], [7.65, 2.41, 13.59], [5.71, 5.27, 15.05], [5.72, 1.76, 16.85], [7.62, 4.63, 18.23], [7.6, 1.1, 20.03], [11.41, 1.09, 3.35], [11.42, 4.6, 5.14], [9.49, 1.72, 6.52], [9.49, 5.21, 8.34], [11.48, 2.35, 9.6], [11.36, 5.7, 11.66], [11.48, 2.4, 13.76], [9.52, 5.28, 15.05], [9.5, 1.76, 16.85], [11.42, 4.62, 18.24], [11.41, 1.1, 20.03], [1.87, 1.62, 2.08], [3.84, 3.43, 3.05], [1.9, 5.13, 3.84], [1.9, 0.53, 4.55], [3.81, 2.28, 5.33], [1.91, 4.05, 6.27], [3.81, 5.78, 7.08], [3.8, 1.15, 7.75], [1.9, 1.69, 10.59], [3.82, 4.69, 9.62], [-0.09, 0.14, 10.33], [1.91, 1.76, 12.77], [4.47, 3.47, 11.74], [-0.08, 0.16, 13.06], [3.77, 4.77, 13.81], [1.93, 3.01, 14.88], [3.83, 1.22, 15.61], [3.81, 5.82, 16.28], [1.9, 4.09, 17.1], [3.81, 2.32, 18.04], [1.9, 0.56, 18.82], [1.9, 5.15, 19.53], [3.84, 3.45, 20.32], [1.87, 1.63, 21.28], [5.67, 1.62, 2.08], [7.65, 3.44, 3.05], [5.71, 5.13, 3.84], [5.7, 0.53, 4.56], [7.6, 2.28, 5.33], [5.71, 4.02, 6.3], [7.6, 5.78, 7.09], [7.62, 1.18, 7.81], [5.74, 2.87, 8.55], [7.57, 4.66, 9.61], [3.76, -0.04, 10.36], [5.66, 1.54, 10.9], [6.88, 3.53, 11.74], [3.84, 0.11, 13.04], [7.62, 4.74, 13.81], [5.74, 2.91, 14.76], [7.61, 1.25, 15.55], [7.61, 5.82, 16.28], [5.72, 4.06, 17.05], [7.61, 2.32, 18.04], [5.71, 0.56, 18.81], [5.71, 5.15, 19.52], [7.65, 3.45, 20.31], [5.68, 1.63, 21.28], [9.48, 1.62, 2.08], [11.45, 3.44, 3.06], [9.51, 5.13, 3.86], [9.51, 0.53, 4.55], [11.4, 2.29, 5.34], [9.51, 4.02, 6.32], [11.42, 5.76, 7.11], [11.39, 1.15, 7.72], [9.48, 2.85, 8.63], [11.43, 4.64, 9.55], [7.63, -0.02, 10.38], [8.97, 1.95, 11.72], [10.98, 3.25, 11.67], [7.55, 0.1, 13.02], [11.42, 4.71, 13.8], [9.51, 2.91, 14.76], [11.4, 1.2, 15.64], [11.42, 5.82, 16.29], [9.52, 4.06, 17.05], [11.41, 2.31, 18.04], [9.51, 0.56, 18.81], [9.52, 5.15, 19.52], [11.45, 3.45, 20.32], [9.48, 1.63, 21.28], [1.95, 2.95, 8.5]], "top_of_the_easiest_route_A": [[1.74, 0.5, 0.0], [1.96, 3.96, 1.94], [1.96, 3.96, 21.42], [5.55, 0.5, 0.0], [5.77, 3.96, 1.94], [5.77, 3.96, 21.42], [9.36, 0.5, 0.0], [9.58, 3.96, 1.94], [9.58, 3.96, 21.42], [1.29, 2.95, 0.0], [3.23, 4.45, 0.0], [5.58, 6.23, 1.33], [5.58, 6.23, 22.03], [5.1, 2.95, 0.0], [7.04, 4.45, 0.0], [9.38, 6.23, 1.33], [9.38, 6.23, 22.03], [8.91, 2.95, 0.0], [10.85, 4.45, 0.0], [13.19, 6.23, 1.33], [13.19, 6.23, 22.03], [3.79, 1.08, 3.33], [3.81, 4.6, 5.11], [1.9, 1.7, 6.5], [1.93, 5.18, 8.31], [3.82, 2.31, 9.66], [3.83, 5.86, 11.7], [3.86, 2.44, 13.74], [1.86, 5.3, 15.08], [1.88, 1.77, 16.88], [3.78, 4.66, 18.26], [3.78, 1.11, 20.05], [7.6, 1.09, 3.33], [7.62, 4.6, 5.12], [5.7, 1.72, 6.49], [5.72, 5.23, 8.31], [7.63, 2.27, 9.54], [7.64, 6.04, 11.68], [7.61, 2.4, 13.81], [5.69, 5.3, 15.08], [5.67, 1.78, 16.92], [7.61, 4.65, 18.26], [7.6, 1.11, 20.04], [11.42, 1.09, 3.33], [11.44, 4.61, 5.11], [9.54, 1.72, 6.48], [9.53, 5.23, 8.3], [11.43, 2.31, 9.65], [11.46, 5.72, 11.64], [11.36, 2.43, 13.74], [9.5, 5.33, 15.08], [9.51, 1.79, 16.88], [11.42, 4.64, 18.27], [11.4, 1.11, 20.04], [1.87, 1.62, 2.07], [3.84, 3.44, 3.03], [1.91, 5.14, 3.83], [1.9, 0.53, 4.53], [3.8, 2.28, 5.31], [1.92, 4.02, 6.27], [3.82, 5.77, 7.06], [3.8, 1.15, 7.71], [1.97, 1.9, 11.01], [3.86, 4.67, 9.54], [0.05, 0.03, 10.35], [3.81, 0.17, 13.04], [3.76, 3.5, 11.71], [0.07, 0.14, 13.06], [3.76, 4.8, 13.86], [1.9, 2.93, 14.78], [3.78, 1.25, 15.64], [3.79, 5.85, 16.31], [1.89, 4.08, 17.07], [3.77, 2.34, 18.07], [1.89, 0.57, 18.83], [1.89, 5.16, 19.54], [3.84, 3.46, 20.33], [1.86, 1.63, 21.3], [5.68, 1.62, 2.07], [7.65, 3.44, 3.04], [5.72, 5.14, 3.83], [5.7, 0.53, 4.52], [7.61, 2.29, 5.31], [5.72, 4.04, 6.26], [7.62, 5.75, 7.1], [7.62, 1.12, 7.64], [5.72, 2.93, 8.49], [7.62, 4.62, 9.68], [3.79, -0.02, 10.36], [5.76, 1.53, 10.56], [9.5, 1.7, 10.59], [5.78, 2.36, 12.6], [7.61, 4.75, 13.71], [5.71, 2.98, 14.96], [7.58, 1.22, 15.71], [7.6, 5.84, 16.28], [5.7, 4.11, 17.13], [7.6, 2.34, 18.07], [5.69, 0.56, 18.86], [5.7, 5.17, 19.54], [7.65, 3.46, 20.33], [5.67, 1.63, 21.3], [9.49, 1.62, 2.07], [11.46, 3.44, 3.04], [9.52, 5.14, 3.83], [9.52, 0.53, 4.52], [11.43, 2.29, 5.3], [9.53, 4.04, 6.24], [11.44, 5.77, 7.07], [11.44, 1.15, 7.71], [9.52, 2.94, 8.47], [11.42, 4.64, 9.52], [7.65, -0.02, 10.33], [9.48, 1.79, 12.78], [11.69, 3.39, 11.71], [7.57, 0.12, 13.06], [11.38, 4.78, 13.83], [9.5, 3.04, 14.9], [11.43, 1.23, 15.65], [11.4, 5.84, 16.32], [9.51, 4.11, 17.12], [11.41, 2.33, 18.06], [9.5, 0.58, 18.84], [9.51, 5.17, 19.54], [11.46, 3.46, 20.33], [9.48, 1.63, 21.29], [1.92, 2.85, 8.53]]}, "notes_on_the_results": {"doubts": ["For the Si interstitial, in the perfect crystal: its lowest form has an atom on another element's site, and might come apart."]}, "run_times": ["search for forms and paths on the learned potential PET-MAD (127 atoms): 4,836 s on 16 vCPUs (AMD EPYC).", "r²SCAN relaxations of forms, paths and saddles in the DFT code, 34 runs (97 to 127 atoms): 63 to 2,056 s each on 8 vCPUs (AMD EPYC, Intel Xeon).", "search for forms and paths on the learned potential PET-MAD, 14 runs (97 to 127 atoms): 3 to 2,822 s each on 8 vCPUs (AMD EPYC, Intel Xeon).", "r²SCAN single point, with a search for lower electronic states, in the DFT code, 18 runs (126 to 127 atoms): 26 to 39 s each on one H200.", "PBEsol stresses of the perfect crystal, for its lattice, in the DFT code (3 atoms): 6 s on 16 vCPUs (AMD EPYC).", "PBEsol single point, with a search for lower electronic states, in the DFT code, 5 runs (127 atoms): 15 to 25 s each on one H200.", "RPBE stresses of the perfect crystal, for its lattice, in the DFT code (3 atoms): 6 s on 16 vCPUs (AMD EPYC).", "RPBE single point, with a search for lower electronic states, in the DFT code, 5 runs (127 atoms): 15 to 18 s each on one H200.", "PBEsol single point, with a search for lower electronic states, in the DFT code, 5 runs (96 to 126 atoms): 170 to 327 s each on 8 vCPUs (AMD EPYC, Intel Xeon).", "RPBE single point, with a search for lower electronic states, in the DFT code, 5 runs (96 to 126 atoms): 197 to 335 s each on 8 vCPUs (AMD EPYC, Intel Xeon).", "r²SCAN single point, with a search for lower electronic states, in the DFT code, 6 runs (96 to 97 atoms): 359 to 540 s each on 8 vCPUs (AMD EPYC)."]}